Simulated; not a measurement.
{"property": "cleavage with guests", "host": "Ir", "host_structure": "fcc", "plane": "(1 1 1)", "guest": "Mo on Ir sites", "coverage": "3.91 per nm², which is 1 in 4 of the plane's own cells", "series": ["The cleavage of fcc Ir on (1 1 1), with guests on Ir sites, 1 in 4 cells", "The cleavage of fcc Ir on (1 1 1), with Mo on Ir sites"], "definition": "The guests lie in an ordered sheet at the cut. The work of separation is the energy to part the crystal at a cut, per unit area, and so is the sum of the two new faces' energies. The rigid one moves the two sides apart with no atom relaxed, and the traction is its slope with the opening. The relaxed work's change for each guest is the guest's energy on the new face less that in the crystal, which is the segregation energy in Rice and Wang's theory of embrittlement. A negative one weakens the crystal. The number of guests is fixed, as in a fast fracture, and every cell is neutral. The relaxed work takes them from their lowest form in the crystal to their lowest on a face, and the rigid one parts the crystal as it has relaxed around them. The rigid values are those of one cut. The cut one layer further along, or one that leaves the guests on the other half, can be weaker. Other defects of the same atoms in the crystal, such as an interstitial guest beside a vacancy, weren't searched, and may be lower. The z axis is the plane's normal, so a slab's upper face is (1 1 1).", "method": "r²SCAN in VASP 6.6.1 (a patched build), on 28 sites that are 15.5 Å thick, in a cell of 5.44 × 5.44 Å at 60°, with about 12.5 Å of vacuum once they're apart. The learned potential PET-MAD ranked the plane's cuts, of which r²SCAN's lowest was taken, and searched the clean faces for a reconstruction in this cell. It then relaxed the guest from the faces' outermost Ir sites, and from each sort of Ir site in the crystal, in 22 relaxations. r²SCAN relaxed the lowest forms, and every value and structure here is DFT's. In the crystal the plane's lattice and the cell's lean were held, and its height relaxed on the coarser mesh, so the traction at no opening isn't quite zero. Moments were tried with the guest in the crystal and on a face. In the guest's relaxations, the host's own atoms were given moments only on a face whose clean form has some. Proposed forms in which a layer peels off, or a whole dense plane of a clean face slides onto other sites, were left out, since in a metastable crystal they begin another phase. The slab's middle, with 4 of its atoms, was held as in the crystal. The rest was relaxed on 25 k-points, and the energy is on 75 k-points, with Methfessel–Paxton smearing of 0.16 eV and, where its faces differ, a dipole correction. A relaxation had that only if the slab has a gap and its two vacuum levels differ by over 1 eV. The closed cell has the same points in the plane, and its cut was opened by lengthening its third vector, with fewer points along that as it opens, which can move the curve's tail by up to 3% of the work. All values are from plane waves to 600 eV and the PAW datasets Ir_sv_GW and Mo_sv_GW. Stresses were corrected for the basis's Pulay stress. Moments, parallel on each face, were tried on any d elements among the atoms that lose bonds. A magnetic state is given if it's over 4 meV lower, so where moments are just setting in, a traction can be too high by a few per cent of the peak. PBEsol, RPBE and r²SCAN+rVV10 repeated the key energies, and the traction at r²SCAN's peak, as single points on its structures, strained to their own lattices, but for r²SCAN+rVV10, which is on r²SCAN's. The other functionals had the starting moments of r²SCAN's magnetic states, and tried no others. Bader's charges are from critic2. Neighbours are listed out to 3.32 Å, or to 1.22 times the nearest one's distance if that is more, and gaps are those on the k-mesh. There is no spin–orbit coupling, zero-point motion or temperature.", "known_errors": "On the cases calculated so far, the main method missed its check against published measurements, most of them taken from abstracts or at second hand: against solutes' measured enthalpies of segregation to elements' surfaces, the sign was right in 63 of 69. The size was off by 85% (0.33 eV) at the median of 30, and typically 1.7 times the measured one, and the order was right in 87% of the pairs whose measurements differ by over 30%. In a few tests, a finer k-mesh, a thicker slab or single points in a second code, our DFT code, moved a guest's change in the relaxed work by about 0.01 eV, or under 1% of its cell's work. A harder search of 9 random cases moved none by over 0.01 eV. Those forms are included, but a face, or a guest on a site, may have a lower one too. The changes in the rigid work and the traction depend far more on the guest's form, and on how it lies to the cut: with N in AlN, two equally low forms give the first as 0.0 and −1.0 eV. ", "change_in_the_relaxed_work_eV_per_guest": {"r2SCAN": 0.36, "PBEsol": 0.38, "RPBE": 0.41, "r2SCAN+rVV10": 0.32}, "agreement_on_that_change": "The methods agree on the sign. They span 0.09 eV, or 24% of their mean size.", "change_in_the_relaxed_work_percent": {"r2SCAN": 4.4, "PBEsol": 4.4, "RPBE": 6.0, "r2SCAN+rVV10": 3.4}, "change_in_the_rigid_work_eV_per_guest": {"r2SCAN": 0.48, "PBEsol": 0.5, "RPBE": 0.53, "r2SCAN+rVV10": 0.46}, "change_in_the_peak_traction_percent": {"r2SCAN": 3.1, "PBEsol": 2.5, "RPBE": 3.6, "r2SCAN+rVV10": 2.8}, "agreement_on_the_traction's_change": "The methods agree on the sign. They span 1.1 percentage points, or 37% of their mean size.", "relaxed_work_of_separation_J_per_m2": {"with_guests": {"r2SCAN": 5.26, "PBEsol": 5.56, "RPBE": 4.4, "r2SCAN+rVV10": 6.1}, "clean": {"r2SCAN": 5.04, "PBEsol": 5.33, "RPBE": 4.15, "r2SCAN+rVV10": 5.9}}, "peak_traction_GPa": {"with_guests": {"r2SCAN": 43.8, "PBEsol": 45.9, "RPBE": 38.6, "r2SCAN+rVV10": 46.3}, "clean": {"r2SCAN": 42.5, "PBEsol": 44.7, "RPBE": 37.3, "r2SCAN+rVV10": 45.1}}, "cut": {"bonds_broken_in_the_cell": "12 Ir–Ir of 2.72 Å", "outermost_atoms": "4 Ir on both faces", "gap_between_its_atomic_planes_ang": 2.22}, "perfect_crystal_r2SCAN": {"space_group": "Fm-3m (225)", "conventional_cell_to_which_the_indices_refer": {"a_ang": 3.843}, "atoms": [{"element": "Ir", "neighbours_ang": "12 Ir at 2.718", "bader_charge_e": 0.0}]}, "guest_in_the_crystal_r2SCAN": {"distance_from_the_cut's_middle_ang": 1.1, "neighbours_ang": "12 Ir at 2.713", "bader_charge_e": 1.18, "expansion_along_the_normal_on_the_coarser_mesh_ang": 0.05, "that_on_the_finer_mesh_estimated_from_its_remaining_stress_ang": 0.02, "starts_on_the_coarser_mesh": [{"start": "one of the search's", "ended": "as the one given"}], "structure": {"cell_ang": [[5.435, 0.0, 0.0], [2.718, 4.707, 0.0], [-2.718, -1.569, 15.58]], "atoms_ang": ["Ir 1.359 0.785 1.113", "Ir 2.717 1.569 3.332", "Ir 4.077 2.354 5.566", "Ir 5.434 3.137 7.790", "Ir 6.794 3.923 9.967", "Ir 8.155 4.708 12.258", "Ir 2.720 3.137 1.097", "Ir 4.077 3.923 3.332", "Ir 5.434 4.708 5.565", "Ir 6.794 5.493 7.790", "Ir 8.153 6.277 10.023", "Ir 9.512 7.059 12.258", "Ir 10.871 7.845 14.467", "Ir 4.077 0.787 1.097", "Ir 5.436 1.569 3.332", "Ir 6.794 2.352 5.565", "Ir 8.154 3.137 7.790", "Ir 9.512 3.922 10.023", "Ir 10.869 4.708 12.258", "Ir 12.230 5.492 14.467", "Ir 5.434 3.137 1.097", "Ir 6.794 3.923 3.387", "Ir 8.154 4.708 5.565", "Ir 9.512 5.492 7.789", "Ir 10.871 6.277 10.023", "Ir 12.230 7.061 12.242", "Ir 13.589 7.845 14.467", "Mo 9.512 5.492 14.467"]}}, "guest_on_a_face_r2SCAN": {"face": "upper", "height_over_the_host's_outermost_atom_ang": -0.01, "neighbours_ang": "3 Ir at 2.654, 6 Ir at 2.718", "bader_charge_e": 1.08, "work_function_eV": {"upper_face": 5.38, "lower_face": 5.52}, "starts_on_the_coarser_mesh": [{"start": "one of the search's", "ended": "as the one given"}], "structure": {"cell_ang": [[5.435, 0.0, 0.0], [2.718, 4.707, 0.0], [0.0, 0.0, 25.8]], "atoms_ang": ["Ir 1.360 0.784 6.298", "Ir 2.719 1.569 8.461", "Ir 4.077 2.353 10.680", "Ir 5.436 3.137 12.907", "Ir 6.795 3.922 15.075", "Ir 8.162 4.711 17.374", "Ir 2.719 3.137 6.302", "Ir 4.077 3.922 8.461", "Ir 5.437 4.706 10.674", "Ir 6.795 5.491 12.907", "Ir 8.153 6.276 15.147", "Ir 9.513 7.051 17.374", "Ir 10.888 7.835 19.527", "Ir 4.077 0.785 6.302", "Ir 5.436 1.569 8.461", "Ir 6.795 2.354 10.674", "Ir 8.154 3.137 12.907", "Ir 9.513 3.921 15.147", "Ir 10.864 4.711 17.374", "Ir 12.230 5.510 19.527", "Ir 5.436 3.137 6.302", "Ir 6.795 3.922 8.461", "Ir 8.153 4.706 10.674", "Ir 9.513 5.491 12.907", "Ir 10.873 6.276 15.147", "Ir 12.230 7.060 17.372", "Ir 13.573 7.835 19.527", "Mo 9.513 5.491 19.521"]}}, "clean_slab_r2SCAN": {"work_function_eV": 5.52, "largest_move_from_the_crystal's_sites_ang": 0.06}, "rigid_opening_with_guests_r2SCAN": {"columns": ["opening_ang", "energy_J_per_m2", "traction_GPa"], "rows": ["0 | 0.0 | 0.6", "0.25 | 0.571 | 37.6", "0.45 | 1.409 | 43.8", "0.65 | 2.263 | 40.6", "0.9 | 3.176 | 32.3", "1.4 | 4.371 | 16.5", "2.2 | 5.124 | 4.61", "apart | 5.42 | –"]}, "rigid_opening_clean_r2SCAN": {"columns": ["opening_ang", "energy_J_per_m2", "traction_GPa"], "rows": ["0 | 0.0 | 0.13", "0.25 | 0.559 | 36.9", "0.45 | 1.374 | 42.5", "0.65 | 2.193 | 38.8", "0.9 | 3.059 | 30.3", "1.4 | 4.162 | 15.0", "2.2 | 4.844 | 4.21", "apart | 5.117 | –"]}, "run_times": ["r²SCAN relaxation of the crystal, in VASP (1 atoms): 229 s on 16 vCPUs (AMD EPYC).", "a search of cuts and their faces on the learned potential PET-MAD (7 atoms): 72 s on 16 vCPUs (Intel Xeon).", "r²SCAN relaxation of a slab, in VASP (7 atoms): 129 s on 16 vCPUs (AMD EPYC).", "r²SCAN trial of moments, in VASP (7 atoms): 237 s on 16 vCPUs (Intel Xeon).", "r²SCAN relaxation of a slab, from a shake, in VASP (7 atoms): 463 s on 16 vCPUs (Intel Xeon).", "a search of faces in a wider cell on the learned potential PET-MAD (28 atoms): 228 s on 16 vCPUs (AMD EPYC).", "r²SCAN relaxation of a slab, in VASP, 2 runs (28 atoms): 318 to 744 s each on 32 vCPUs (AMD EPYC).", "r²SCAN trial of moments, in VASP, 3 runs (28 atoms): 802 to 1,422 s each on 32 vCPUs (AMD EPYC, Intel Xeon).", "r²SCAN relaxation of a slab, from a shake, in VASP (28 atoms): 2,228 s on 32 vCPUs (AMD EPYC).", "a search of a guest's sites on the learned potential PET-MAD (28 atoms): 88 s on 16 vCPUs (Intel Xeon).", "r²SCAN single point of the closed cell, in VASP, 3 runs (28 atoms): 291 to 1,363 s each on 32 vCPUs (AMD EPYC).", "r²SCAN single point of a slab, in VASP, 4 runs (28 atoms): 867 to 2,106 s each on 32 vCPUs (AMD EPYC, Intel Xeon).", "r²SCAN single point of a partly opened cut, in VASP, 12 runs (28 atoms): 610 to 1,535 s each on 32 vCPUs (AMD EPYC, Intel Xeon).", "PBEsol relaxation of the crystal, in VASP (1 atoms): 30 s on 16 vCPUs (AMD EPYC).", "PBEsol single point of the closed cell, in VASP, 2 runs (28 atoms): 295 to 453 s each on 32 vCPUs (AMD EPYC).", "PBEsol single point of a slab, in VASP, 4 runs (28 atoms): 320 to 1,222 s each on 32 vCPUs (AMD EPYC, Intel Xeon).", "PBEsol single point of a partly opened cut, in VASP, 2 runs (28 atoms): 283 to 589 s each on 32 vCPUs (AMD EPYC, Intel Xeon).", "RPBE relaxation of the crystal, in VASP (1 atoms): 33 s on 16 vCPUs (AMD EPYC).", "RPBE single point of the closed cell, in VASP, 2 runs (28 atoms): 279 to 458 s each on 32 vCPUs (AMD EPYC).", "RPBE single point of a slab, in VASP, 4 runs (28 atoms): 313 to 1,002 s each on 32 vCPUs (AMD EPYC, Intel Xeon).", "RPBE single point of a partly opened cut, in VASP, 2 runs (28 atoms): 412 to 579 s each on 32 vCPUs (AMD EPYC).", "r²SCAN+rVV10 single point of the closed cell, in VASP, 2 runs (28 atoms): 389 to 1,053 s each on 32 vCPUs (AMD EPYC, Intel Xeon).", "r²SCAN+rVV10 single point of a slab, in VASP, 4 runs (28 atoms): 949 to 2,666 s each on 32 vCPUs (AMD EPYC, Intel Xeon).", "r²SCAN+rVV10 single point of a partly opened cut, in VASP, 2 runs (28 atoms): 936 to 1,149 s each on 32 vCPUs (AMD EPYC, Intel Xeon).", "r²SCAN relaxation of the crystal with its guest, in VASP (28 atoms): 583 s on 32 vCPUs (AMD EPYC)."]}